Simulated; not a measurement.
{"film": "amorphous In–Ga–Zn oxide (In:Ga:Zn = 1:4:1)", "defect": "one added F", "series": "Added F atoms in amorphous In–Ga–Zn oxide (In:Ga:Zn = 1:4:1), from site to site", "method": "Plane-wave PAW DFT in our DFT code, at the one k-point (¼, ¼, ¼) and at the film's own fixed lattice. r²SCAN found the structures, with the middle of a smooth cutoff at 330 eV in the searches and then at 540 eV. HSE06, DD-PBE0 and HISS are single points at those structures, at 510 eV. DD-PBE0 has 1/ε∞ = 0.294 of exact exchange, by the film's calculated ε∞, and HISS is a double range-separated hybrid. An even number of electrons was relaxed without spin, and then tested for a lower magnetic state in r²SCAN, but not in the hybrids. \"HSE06, relaxed\" is no single point, but has each structure converged again in HSE06. At each charge DFT relaxed starting structures about the site. Where a first round of those gave a form of the wanted sort, with an even number of electrons, a learned potential proposed more. The lowest form of that sort was taken, which needn't be the lowest in the cell. Where hops were searched, it then settled, step by step, into any lower minimum that it reaches with its charge kept, either over less than 0.2 eV or, if that minimum is no hop away, by a way no higher than its lowest hop. The film wasn't annealed about it. Only the ion F⁻ was searched, between the film's atoms or in the place of an O that it pushes out. The first starts lay within about 3.5 Å of the chosen O, and were followed wherever they relaxed to. A hop moves the defect by over 1.5 Å, or changes which anions are bonded to each other. It keeps its charge all the way, and in r²SCAN has a barrier back of at least 0.15 eV. Ways on which the charge leaves for a band weren't aimed at, and don't count. A move of under 2.5 Å counts only if the ion both loses a metal and gains one. Changing places with an O was hardly searched. A hop may only cross the void that it's in, and leaving that can take several times as much, so the lowest doesn't show how mobile it is. A hop's barrier is r²SCAN's highest saddle over the start, with no zero-point energy or correction for images. Where it has several, those within 0.1 eV of that one were tested too, and some lower ones, as where its prefactor is large. Its rate adds the waiting time over any of them that lengthens the wait by a quarter or more in some method. An untested one may still be the slowest. A rate is along that one way, and counts no time in any minimum but the start. A hop's end may fall further. A single hop may be undone, so these aren't the activation energies of diffusion. Climbing-image nudged elastic bands (NEBs) ran towards the likeliest neighbouring minima. A saddle was sought at each hump, and any that converged was relaxed down both sides, until saddles, or NEBs with no hump, joined the two ends, or a few rounds had run. The lowest hops found are given, with each sort of end in turn. Rates are from harmonic transition-state theory with quantum modes and no thermal expansion, times Skodje and Truhlar's tunnelling factor for a parabolic barrier. A prefactor is one saddle's rate divided by exp(−barrier/kT), so it includes the zero-point energy, which the barrier leaves out. Every method's rate has r²SCAN's prefactor, in which any other mode within 15 cm⁻¹ of zero counts as 15. The modes are the whole cell's, at the lower cutoff. Structures and charges are r²SCAN's. A way that was still unjoined after a few rounds of NEBs was dropped, unless those put it under every joined hop, in which case more were run. In, Ga and Zn count as bonded to O, F or N within 2.65, 2.35 and 2.5 Å, and to Cl within 0.35 more. Two anions are bonded within 2.1 Å, or 2.3 with Cl. A metal's count of O leaves out an added O₂. Its bond to O is broken or made if it passes that length by 0.15 Å on both sides.", "film's_making": "The film is modelled by 8 cubic, periodic and stoichiometric cells of 174 atoms, with no surface and no hydrogen of their own. A learned potential cooled each from a melt, at 10 K/ps from 1,900 to 700 K, at no pressure. r²SCAN relaxed the cells to zero pressure, though a cube keeps a shear stress of about 1 GPa, and aged them: it put a vacancy (neutral, and +2) or a proton at each O, or a hydride beside each metal atom, relaxed, undid that and relaxed again, and kept any form that was over 0.04 eV lower with no O–O or metal–metal bond. A wider search can still find lower ones. A sputtered or ALD film isn't made so, and its structure may differ.", "known_errors": "At 14 sites of seven such defects in two compositions, r²SCAN's search was repeated with about twice the starts and paths. Two, of F and Cl in an O's place, found lower starts and hadn't ended. Of the others' 14 lowest barriers, eight stayed within 0.05 eV, and six fell, by 3 to 23%, so a lower hop is often missed. Converged again in cells four times as large, in r²SCAN at the lower cutoff, 13 barriers moved by 0.06 eV (root mean square; 4% of their mean), and one of them by about 20%. Another, which moves 26 atoms, didn't converge there. At the same structures, 94 r²SCAN barriers, none of them O₂'s, differed in VASP by 0.05 eV (root mean square; 4% of their mean), and the oxide ion's by 9%. Against the RPA at the same structures, 131 barriers of F, Cl, N₂ and the oxide ion differed by 8% in r²SCAN, 4% in HSE06, 5% in DD-PBE0 and 14% in HISS (root mean squares, over their mean of 1.3 eV). These defects' prefactors weren't tested, and nor was the harmonic approximation.", "lab_check": "We know of no measured barrier or rate that is surely this defect's, so these values are unchecked.", "cell": {"atoms": "In12 Ga48 Zn12 O102", "side_Å": 12.91, "film's_density_g/cm³": 5.53}, "site": "cell 1, site 95, an O that was chosen at random, apart from its cell's others", "charges": [{"charge": "−1", "start": {"it_is": "a fluoride ion", "its_anions": [{"atom": "F", "its_metals_(and_how_many_O_each_has)": "Ga at 1.83 Å (4 O), Zn at 2.46 Å (4 O)", "Bader_charge_e": -0.8}]}, "search": "21 relaxations at neighbouring places, 23 NEBs and 32 saddles, some of which may be the same", "hops": [{"hop": "F moves to another place", "its_move_Å": 3.34, "its_metals": {"kept": "Zn", "lost": "Ga", "gained": "In"}, "saddles_on_the_way": 1, "film's_change": {"furthest_move": "F by 3.34 Å", "move_over_0.5_Å": "1 F", "bonds_made": "1 Ga–O"}, "saddle": {"its_unstable_mode_moves_most": "F", "its_anions": [{"atom": "F", "its_metals_(and_how_many_O_each_has)": "Zn at 2.08 Å (4 O), Ga at 2.11 Å (4 O), In at 2.37 Å (4 O)", "Bader_charge_e": -0.82}], "atoms_within_3.5_Å_of_the_moving_F_xyz": "F 0.00 0.00 0.00; Zn -1.98 -0.57 0.31; Ga 0.66 -1.75 -0.96; In 0.33 1.72 1.59; O 1.91 -0.23 -1.39; O -1.14 -2.17 -0.53; O -1.71 1.55 1.06; Ga 0.83 1.59 -1.85; O 1.22 2.49 -0.22; O 2.09 0.55 1.77; Ga 2.92 0.10 0.21; O -2.83 0.31 -1.21; O 1.57 -2.93 0.08; In -2.34 2.38 -0.79; O -0.75 2.70 -2.04", "imaginary_wavenumber_cm⁻¹": 118}, "end": {"it_is": "a fluoride ion", "its_anions": [{"atom": "F", "its_metals_(and_how_many_O_each_has)": "Zn at 2.03 Å (4 O), In at 2.13 Å (5 O)", "Bader_charge_e": -0.78}]}, "end_over_the_start_eV": {"r²SCAN": 0.61, "HSE06": 0.68, "DD-PBE0": 0.73, "HISS": 0.85, "HSE06, relaxed": 0.68}, "barrier_eV": {"r²SCAN": 0.86, "HSE06": 0.98, "DD-PBE0": 1.03, "HISS": 1.19, "HSE06, relaxed": 0.99}, "barrier's_range_across_methods": {"eV": 0.33, "percent_of_their_mean": 33}, "zero-point_change_eV": -0.06, "rates": {"100 °C": {"prefactor_THz": 22.0, "log10_of_the_rate_per_second": {"r²SCAN": 1.8, "HSE06": 0.1, "DD-PBE0": -0.5, "HISS": -2.7, "HSE06, relaxed": 0.0}, "range_in_decades": 4.5}, "250 °C": {"prefactor_THz": 17.0, "log10_of_the_rate_per_second": {"r²SCAN": 5.0, "HSE06": 3.8, "DD-PBE0": 3.3, "HISS": 1.8, "HSE06, relaxed": 3.7}, "range_in_decades": 3.2}, "400 °C": {"prefactor_THz": 15.0, "log10_of_the_rate_per_second": {"r²SCAN": 6.8, "HSE06": 5.8, "DD-PBE0": 5.5, "HISS": 4.3, "HSE06, relaxed": 5.8}, "range_in_decades": 2.5}}}, {"hop": "F moves to another place", "its_move_Å": 3.73, "its_metals": {"kept": "Zn", "lost": "Ga", "gained": "Ga2Zn"}, "saddles_on_the_way": 2, "film's_change": {"furthest_move": "F by 3.73 Å", "move_over_0.5_Å": "1 F, 1 Zn and 4 O", "bonds_broken": "1 In–O and 3 Zn–O", "bonds_made": "2 Ga–O and 2 Zn–O"}, "saddle": {"its_unstable_mode_moves_most": "F", "its_anions": [{"atom": "F", "its_metals_(and_how_many_O_each_has)": "Ga at 1.94 Å (4 O), Zn at 2.28 Å (4 O)", "Bader_charge_e": -0.82}], "atoms_within_3.5_Å_of_the_moving_F_xyz": "F 0.00 0.00 0.00; Ga -0.33 1.29 -1.42; Zn 0.81 1.43 1.58; O -0.11 2.41 0.12; Ga -1.13 -2.11 0.47; O 0.53 -2.41 -0.34; O -0.04 -0.30 -2.48; Ga 1.23 -1.41 -1.76; O -0.66 -1.38 2.07; O 2.13 0.08 1.58; O -2.15 1.15 -1.12; Zn -1.97 1.70 0.88; Zn 1.31 -1.59 2.16; O -2.48 -1.55 -0.64; O -0.90 1.52 2.68; O 2.86 -0.46 -1.44; In -2.05 -1.07 -2.62", "imaginary_wavenumber_cm⁻¹": 90}, "end": {"it_is": "a fluoride ion", "its_anions": [{"atom": "F", "its_metals_(and_how_many_O_each_has)": "Ga at 2.05 Å (4 O), Zn at 2.20 Å (4 O), Zn at 2.28 Å (4 O), Ga at 2.29 Å (4 O)", "Bader_charge_e": -0.82}]}, "end_over_the_start_eV": {"r²SCAN": 1.27, "HSE06": 1.36, "DD-PBE0": 1.4, "HISS": 1.56, "HSE06, relaxed": 1.37}, "barrier_eV": {"r²SCAN": 1.54, "HSE06": 1.6, "DD-PBE0": 1.64, "HISS": 1.81, "HSE06, relaxed": 1.61}, "barrier's_range_across_methods": {"eV": 0.27, "percent_of_their_mean": 17}, "zero-point_change_eV": -0.04, "rates": {"100 °C": {"prefactor_THz": 3.4, "log10_of_the_rate_per_second": {"r²SCAN": -8.2, "HSE06": -9.1, "DD-PBE0": -9.6, "HISS": -12.0, "HSE06, relaxed": -9.2}, "range_in_decades": 3.7}, "250 °C": {"prefactor_THz": 2.7, "log10_of_the_rate_per_second": {"r²SCAN": -2.4, "HSE06": -3.0, "DD-PBE0": -3.4, "HISS": -5.0, "HSE06, relaxed": -3.1}, "range_in_decades": 2.6}, "400 °C": {"prefactor_THz": 2.4, "log10_of_the_rate_per_second": {"r²SCAN": 0.9, "HSE06": 0.4, "DD-PBE0": 0.1, "HISS": -1.2, "HSE06, relaxed": 0.3}, "range_in_decades": 2.1}}}], "barriers_of_the_other_hops_that_were_found,_in_r²SCAN_at_the_lower_cutoff_eV": [1.77, 1.86, 2.21]}], "note_on_the_runs": "A run of rough relaxations has up to four, with the time of all and the steps of the longest.", "run_times": ["rough r²SCAN relaxations of a search, in our DFT code, 6 runs (175 atoms): 331 to 1,204 s each on 4 vCPUs (AMD EPYC, Intel Xeon).", "rough r²SCAN bands, with their saddles and descents, in our DFT code, 23 runs (175 atoms): 290 to 10,847 s each on 4 vCPUs (AMD EPYC, AMD EPYC 9755, Intel Xeon).", "r²SCAN saddle search and single point, in our DFT code, 2 runs (175 atoms): 631 to 806 s each on 8 vCPUs (Intel Xeon).", "single points in HSE06, DD-PBE0, HISS, with the search for lower states, in our DFT code, 4 runs (175 atoms): 42 to 61 s each on one H100.", "HSE06 saddle search and single point, in our DFT code, 2 runs (175 atoms): 30 to 32 s each on one H100.", "r²SCAN relaxation and single point, in our DFT code, 2 runs (175 atoms): 503 to 540 s each on 8 vCPUs (Intel Xeon).", "HSE06 relaxation and single point, in our DFT code, 2 runs (175 atoms): 26 to 30 s each on one H100.", "the whole cell's rough r²SCAN force constants, by finite differences, in our DFT code, 3 runs (175 atoms): 217 to 221 s each on one H100."]}